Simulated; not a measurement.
{"series": "Local modes of Ti_Si–O_i in 4H-SiC, by charge", "what_changes": "the charge", "about": "These values are gathered from the members' own records, and the series may have further members that aren't given here. A pair of members is compared in the methods that have both. The methods disagree on it if two put it in opposite orders, each by more than any stated margin, and it's otherwise too close to tell if one is within that margin. Signs are counted likewise. A percentage is null where the mean size is within the margin. Agreement between methods doesn't show that they're right.", "quantities": [{"quantity": "the harmonic wavenumber of the highest local vibrational mode of the defect's light atoms and their neighbours, in cm⁻¹", "methods_and_checks": ["Plane-wave PAW DFT in VASP, by finite displacements, in cells of 64 to 224 sites. Each method relaxes the defect itself, on one fixed lattice. A mode counts as local only outside the host's phonon bands, so a defect with none may still vibrate faster than one whose mode lies in a gap between them. Another method's value is for the mode that is highest in r²SCAN, though it may not be that method's own highest. It's r²SCAN's value times their ratio, which may be from a smaller cell or fewer k-points. A small v is a vacancy. For modes of heavier atoms, r²SCAN passed a check against 45 measured lines in semiconductors, with none in an oxide. It found no mode for one. Its harmonic values of the rest were 2.0% off on average and 9% at worst, and its changes between defects in one host were 8% off, with the right sign in 269 of the 270 that were over 3%. HSE06 was about 2% off, and PBEsol and RPBE 3 to 4% too low."], "members": [{"member": "-2", "note": "In r²SCAN no such mode was found."}, {"member": "0", "note": "In r²SCAN it lies 29% above the host's phonon bands. The light atom with the largest share is O (56%), which is nearest to C at 1.40 Å and Si at 1.62 Å. Its form may be metastable in r²SCAN.", "r²SCAN": 1231.0, "HSE06": 1269.0, "PBEsol": 1218.0, "RPBE": 1202.0}, {"member": "+1", "note": "In r²SCAN it lies 26% above the host's phonon bands. The light atom with the largest share is O (44%), which is nearest to C at 1.37 Å and Si at 1.68 Å.", "r²SCAN": 1203.0, "HSE06": 1249.0, "PBEsol": 1182.0, "RPBE": 1174.0}], "agreement": {"margin": 10.0, "all methods": {"on_each_member's_sign": {"agree": 2, "disagree": 0}, "on_each_pair's_order": {"agree": 1, "disagree": 0}}, "HSE06 against r²SCAN": {"on_each_member's_sign": {"agree": 2, "disagree": 0}, "on_each_pair's_order": {"agree": 1, "disagree": 0}, "mean_difference": 42.0, "mean_absolute_difference_as_percent_of_the_mean_size": 3.5, "mean_absolute_difference_in_changes_between_members_as_percent_of_their_mean_size": 28.6}, "PBEsol against r²SCAN": {"on_each_member's_sign": {"agree": 2, "disagree": 0}, "on_each_pair's_order": {"agree": 1, "disagree": 0}, "mean_difference": -17.0, "mean_absolute_difference_as_percent_of_the_mean_size": 1.4, "mean_absolute_difference_in_changes_between_members_as_percent_of_their_mean_size": 28.6}, "RPBE against r²SCAN": {"on_each_member's_sign": {"agree": 2, "disagree": 0}, "on_each_pair's_order": {"agree": 1, "disagree": 0}, "mean_difference": -29.0, "mean_absolute_difference_as_percent_of_the_mean_size": 2.4, "mean_absolute_difference_in_changes_between_members_as_percent_of_their_mean_size": 0.0}}}]}